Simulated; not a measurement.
{"formula": "Y8CuAl3", "space_group": "P6_3mc", "property": "orbital make-up of the electronic states", "method": {"name": "r²SCAN, with Löwdin's projections of the states", "program": "our DFT code", "known_error": "In our tests on 61 crystals, our DFT code and VASP agreed within 0.05 eV on a centre and 1 point on a share nine times in ten, but another choice of orbitals often changes a share by 10 to 60% of itself, and typically moves a centre by 0.1 eV, or by 0.3 for an early metal's d and 0.7 for a metal's p."}, "notes": ["Our DFT code projects the states on free atoms' orbitals, made orthogonal by Löwdin's method, and our own script averages over energy, so counts and shares are approximate.", "A shell's centre is the mean energy of the middle 80% of its filled states, over all its element's atoms, and its marks are the means around their 10% and 90% points. Its count includes its share of the bonds, so a formally empty shell has one too.", "Energies are from the Fermi level, and states are counted down to −12 eV, or −17 for Y 4d and Al 3p. A shell may have gaps between its marks, so its centre is a mean and needn't be a level. Weight in a distant band can pull a mark far out, and the centre too.", "Densities of states are of both spins, and are converged to about 5%, except beside narrow peaks and in dips. Those at the Fermi level are averaged over about 0.1 eV, so beside a steep edge they take in its tail.", "The rest of the states lies in shells that aren't named, such as most elements' outer s, or in no orbital, as between the atoms. Most metals' empty p shells aren't projected on, so their neighbours' counts and shares take in part of that weight.", "The d shell of Y is wide enough to take in part of the neighbours' states, so its weight in the filled states and at the Fermi level can be too high."], "values": {"filled_shells": {"Y 4d": {"electrons_per_atom": 2.1, "centre_eV": -1.57, "lower_mark_eV": -4.0, "upper_mark_eV": -0.4}, "Cu 3d": {"electrons_per_atom": 9.6, "centre_eV": -3.41, "lower_mark_eV": -3.5, "upper_mark_eV": -3.2}, "Al 3p": {"electrons_per_atom": 2.5, "centre_eV": -1.76, "lower_mark_eV": -3.2, "upper_mark_eV": -0.7}}, "states_at_the_fermi_level_per_eV_per_atom": 0.96, "mean_states_per_eV_per_atom_in_ranges_from_the_fermi_level": {"−1.5 to 0 eV": 0.8, "−0.3 to 0 eV": 0.56, "0 to 0.3 eV": 1.25, "0 to 1.5 eV": 1.06}, "shares_at_the_fermi_level_percent": {"Y 4d": 80, "Al 3p": 8, "Cu 3d": 2, "the rest": 10}, "states_at_the_fermi_level_per_eV_per_atom_of_its_element": {"Y 4d": 1.15, "Cu 3d": 0.24, "Al 3p": 0.32}}, "structure": {"cell": {"a": 10.379, "c": 6.778}, "sites": [["Y", "2a", 0, 0, 0], ["Y", "2b", "1/3", "2/3", 0.1171], ["Y", "6c", 0.1717, 0.8283, 0.7655], ["Y", "6c", 0.473, 0.527, 0.4797], ["Cu", "2b", "1/3", "2/3", 0.7131], ["Al", "6c", 0.1647, 0.8353, 0.246]], "relaxed_in": "r²SCAN", "starting_structure": "a guess, made by putting other elements into another crystal's structure, and relaxing or resizing it with learned potentials"}, "ground_state": {"method": "r²SCAN", "program": "our DFT code", "energy_above_hull_meV_per_atom": 3, "magnetic_order": "none"}, "notes_on_the_results": {"notes": ["Within 1.5 eV of the Fermi level the density of states, per eV and atom and averaged over about 0.1 eV, is highest (1.34) at +1.45 eV. Within 1.5 eV of the Fermi level it is lowest (0.17) at −0.35 eV."]}, "run_times": {"this_property": ["Our DFT code, r²SCAN single point with density of states (24 atoms, 96 k-points, 640-point k-mesh for the density of states): 1.8 min on 16 vCPUs (AMD EPYC)."]}}